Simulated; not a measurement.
{"formula": "RaPb(SO4)2", "space_group": "Pmc2_1", "property": "band gap", "method": {"name": "HSE06, without phonons or spin–orbit coupling, but for the values that name the coupling", "program": "dft", "known_error": "In our tests on 56 compounds of Tl, Pb or Bi, HSE06 without spin–orbit coupling missed the measured gap by 0.5 eV on average, and was usually too wide."}, "notes": ["The change that spin–orbit coupling makes to the gap is from HSE06 made self-consistent with it.", "In our tests on 16 gaps under 4 eV, HSE06 with the coupling was 0.2 eV narrower than measured on average, and it can be 1 eV narrower in an ionic crystal.", "Coordinates of k are in the reciprocal axes of the conventional cell.", "The remaining notes are on the crystal's structure and ground state.", "Nearly all the compounds of Ra from which the hull is built are copies of like elements' compounds, so a missing competing phase is likelier than usual."], "structure": {"cell": {"a": 5.506, "b": 7.003, "c": 8.922}, "sites": [["Ra", "2a", 0, 0.0785, 0], ["Pb", "2b", 0.5, 0.404, 0.3424], ["S", "2a", 0, 0.4304, 0.6031], ["S", "2b", 0.5, 0.0548, 0.7401], ["O", "2a", 0, 0.2865, 0.7215], ["O", "2a", 0, 0.3402, 0.4524], ["O", "2b", 0.5, 0.1257, 0.5851], ["O", "2b", 0.5, 0.2106, 0.852], ["O", "4c", 0.2208, 0.4453, 0.1135], ["O", "4c", 0.2849, 0.0714, 0.265]], "relaxed_in": "r²SCAN", "starting_structure": "a guess, made by putting other elements into another crystal's structure, with its cell estimated from like compounds, by learned potentials and a fit to DFT's volumes"}, "values": {"band_gap_eV": 6.17, "gap_type": "direct", "valence_top_at": "zone-boundary point k = (0.5, 0.5, 0)", "conduction_bottom_at": "zone-boundary point k = (0.5, 0.5, 0)", "least_direct_gap_eV": 6.17, "band_gap_with_spin_orbit_eV": 5.4, "least_direct_gap_with_spin_orbit_eV": 5.4}, "ground_state": {"method": "r²SCAN", "program": "dft", "energy_above_hull_meV_per_atom": 9, "band_gap_eV": 5.24, "band_gap_with_spin_orbit_eV": 4.44, "magnetic_order": "none"}, "run_times": {"this_property": ["HSE06 single point with band energies (24 atoms, 24 k-points, bands at 7 k-points): 27 s on 32 vCPUs (Intel Xeon).", "HSE06 single point with band energies (24 atoms, 12 k-points, bands at 3 k-points): 30 s on 16 vCPUs (Intel Xeon).", "HSE06+SOC single point with band energies (24 atoms, 12 k-points, bands at 3 k-points): 15 min on 32 vCPUs (Intel Xeon).", "Together these used 8.3 vCPU-hours."]}}